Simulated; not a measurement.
{"material": "R-3m Sr₃V₂O₈(0001) on Fm-3m PbTe(111)", "family": "junctions of semiconductors and insulators", "design": {"substrate": "PbTe", "film": "Sr3V2O8", "fit": 1}, "method": "One abrupt interface between two stoichiometric slabs in vacuum, at 0 K, with the film strained to the substrate. Indices are on the axes of each space group's standard setting. Each crystal was relaxed beforehand in r²SCAN+rVV10 in VASP. The learned potential PET-MAD ranked its faces and endings, and with D3 chose the arrangement, and but for magnetic metals and some other magnets set the film's thinning and inner displacements and each slab's far face, which DFT holds as they are. r²SCAN+rVV10 in our DFT code (PAW, 480 eV, dipole correction) relaxed up to 6 Å on each side of the interface, and the same atoms of each slab alone, for up to three pairs of endings. The values are those of the pair with the highest work of separation less the cost of its two cuts, which is the potential's less what the bare slabs gain in DFT. Band edges are those of the unstrained bulk crystals in HSE06, plus any spin–orbit shift, lined up by the atoms' potentials in each slab's middle, and followed to the interface along any field there. The spin–orbit shifts of PbTe are HSE06's own, on that build. They're how far the whole zone's edges move, against the mean potential, when the coupling is turned on. The spin–orbit shifts of Sr₃V₂O₈ are from r²SCAN in VASP.", "check_against_measurements": {"summary": "The valence offsets were compared with published measurements on 103 pairs, whatever face was measured, and the conduction offsets on 40, many of them derived from measured gaps. They were 0.91 and 0.93 eV off (root mean square). Half of the valence offsets were within 0.38 eV, but 19 missed by over 1 eV, and the worst by 3.9 eV. Sorted afterwards, those with a face that is said to be made neutral by a partly filled plane, or with a warning of a field, did no better than predicting no change, and those with a gap of over 6 eV were about 1.2 eV off. The work and the dipole are unchecked. About a fifth of the library was added after this comparison: most of its magnets, ordered alloys and semimetals, every crystal of over 24 atoms, and those with Pr, Nd or a noble gas.", "properties": {"valence offset": {"bar": "missed, with a mean error in a change of 0.92 eV, against a bar of 0.35 and 1.76 for predicting no change", "least_change_taken_as_resolved": "0.95 eV"}, "conduction offset": {"bar": "missed, with a mean error in a change of 0.70 eV, against a bar of 0.35 and 1.42 for predicting no change", "least_change_taken_as_resolved": "0.95 eV"}}}, "known_limit": "Our DFT code often warns that a k-mesh, which is shifted off Γ, lacks the crystal's symmetry. For 107 bulk crystals with that warning, the HSE06 gaps were within 0.1 eV of VASP's. Its effect on the slabs is untested.", "warnings": ["Nothing tests how far the two crystals would react in time, or whether this interface could be grown. Other faces, endings or oxygen contents can give very different values."], "caution": "Some of these results are doubtful; see the notes after them.", "substrate": {"formula": "PbTe", "space_group": "Fm-3m", "lattice_lengths_A": [6.508, 6.508, 6.508], "face": "(111)", "cells_in_the_ending": 2, "outer_planes_before_relaxing": "Pb, Te₂ at 1.9 Å", "on_the_relaxed_bare_face": "each element's outermost atom lies at a depth of 0.0 Å for Pb and 1.4 Å for Te", "hse06_gap_eV": 0.2, "r2scan_rvv10_gap_without_spin_orbit_coupling_eV": 1.03, "spin_orbit_coupling_included": true, "bare_ionisation_energy_eV": 4.29, "bare_electron_affinity_eV": 4.09}, "film": {"formula": "Sr3V2O8", "space_group": "R-3m", "lattice_lengths_A": [5.579, 5.579, 20.135], "face": "(0001)", "cells_in_the_ending": 1, "outer_planes_before_relaxing": "Sr, O₃ at 0.6 Å, V at 1.2 Å, SrO at 2.5 Å", "on_the_relaxed_bare_face": "each element's outermost atom lies at a depth of 0.0 Å for Sr, 0.3 Å for O and 1.1 Å for V", "note": "The lattice lengths are the unstrained crystal's, and the bare levels the strained film's.", "hse06_gap_eV": 5.23, "r2scan_rvv10_gap_without_spin_orbit_coupling_eV": 4.06, "spin_orbit_coupling_included": true, "bare_ionisation_energy_eV": 5.11, "bare_electron_affinity_eV": -0.13}, "fit": "3 cells of Sr₃V₂O₈(0001) on 4 of PbTe(111), with [1-100] along [01-1], in 73.4 Å² and 165 atoms; the film is strained by −4.8% and −4.8% in the plane and +3.4% along its normal", "values": {"valence_offset_eV": -3.03, "conduction_offset_eV": 2.0, "work_of_separation_J_per_m2": 0.55, "shortest_distance_across_A": 2.4, "interface_dipole_eV": -2.21, "alignment": "straddling (type I), with the lower conduction edge in PbTe and the higher valence edge in PbTe"}, "standard_errors": {}, "definitions": {"valence_offset_eV": "The film's valence edge less the substrate's.", "conduction_offset_eV": "The film's conduction edge less the substrate's.", "work_of_separation_J_per_m2": "The energy to part the interface into two relaxed slabs, with the film still strained.", "shortest_distance_across_A": "The shortest distance between an atom of the substrate and one of the film.", "interface_dipole_eV": "How far joining raises the film's levels against the substrate's, from where a common vacuum level puts them."}, "search": ["the learned potential PET-MAD, with D3's dispersion, relaxed 32 placings, and has a work of separation of 0.59 J/m² for this one", "PbTe(111) is made neutral by a partly filled outer plane, and ends, before relaxing and in 2 cells of its face, in Pb, Te₂ at 1.9 Å", "Sr₃V₂O₈ ends, before relaxing and in one cell of its face, in Sr, O₃ at 0.6 Å, V at 1.2 Å, SrO at 2.5 Å"], "other_endings": [], "bonding": "shortest distance across 2.40 Å (O–Pb, the film's atom first); contacts within 1.17 times their covalent radii and 0.7 Å of both atoms' shortest: O–Pb 2.7 per nm² at 2.40–2.46 Å, Sr–Pb 1.4 per nm² at 3.26 Å, V–Pb 1.4 per nm² at 3.32 Å, Sr–Te 5.5 per nm² at 3.53–3.78 Å", "structure": {"cell_A": [[4.602, 7.97, 0.0], [-9.203, 0.0, 0.0], [0.0, 0.0, 56.0]], "symbols": "Pb Te Te Pb Pb Te Te Pb Pb Te Te Pb Pb Te Te Pb Pb Te Te Pb Pb Te Te Pb Pb Te Te Pb Pb Te Te Pb Pb Te Te Pb Pb Te Te Pb Pb Te Te Pb Pb Te Te Pb Sr O O O V O Sr O V O O O Sr Sr O O O V O Sr O V O O O Sr Sr O O O V O Sr O V O O O Sr Sr O O O V O Sr O V O O O Sr Sr O O O V O Sr O V O O O Sr Sr O O O V O Sr O V O O O Sr Sr O O O V O Sr O V O O O Sr Sr O O O V O Sr O V O O O Sr Sr O O O V O Sr O V O O O Sr", "substrate_atoms": 48, "positions_from_the_learned_potential_A": [[-4.59, 0.08, 6.69], [-2.29, 6.65, 8.16], [-4.61, 2.64, 8.17], [-2.3, 1.4, 9.93], [0.01, 5.35, 10.25], [-4.6, 0.0, 11.99], [-2.3, 3.99, 11.99], [-4.6, 2.66, 13.86], [-2.3, 6.64, 13.86], [-2.3, 1.33, 15.74], [-0.0, 5.31, 15.74], [-2.3, 3.99, 17.62], [0.0, 0.0, 17.62], [-4.6, 2.66, 19.5], [-2.3, 6.64, 19.5], [-4.6, 5.31, 21.38], [-2.3, 1.33, 21.38], [-2.33, 3.96, 23.23], [-0.0, 0.06, 23.21], [-2.39, 6.64, 24.96], [-4.55, 2.59, 25.37], [-4.59, 5.31, 27.04], [-2.2, 1.27, 27.11], [-1.84, 3.97, 28.82], [0.01, 0.08, 6.69], [2.31, 6.65, 8.16], [-0.01, 2.64, 8.17], [-6.9, 1.4, 9.93], [-4.59, 5.35, 10.25], [0.0, 0.0, 11.99], [-6.9, 3.99, 11.99], [-0.0, 2.66, 13.86], [2.3, 6.64, 13.86], [-6.9, 1.33, 15.74], [-4.6, 5.31, 15.74], [2.3, 3.99, 17.62], [0.0, 7.97, 17.62], [-0.0, 2.66, 19.5], [2.3, 6.64, 19.5], [-0.0, 5.31, 21.38], [-6.9, 1.33, 21.38], [-6.88, 3.99, 23.24], [-0.0, 7.95, 23.23], [2.41, 6.69, 25.12], [-0.05, 2.53, 25.21], [-0.02, 5.64, 26.89], [-7.0, 1.18, 27.02], [2.04, 3.95, 28.09], [-6.26, 1.34, 49.31], [0.74, 7.91, 48.89], [-1.63, 6.78, 48.86], [0.53, 5.29, 48.86], [-3.19, 6.65, 48.23], [-1.66, 3.97, 46.98], [-0.12, 6.67, 46.8], [-3.21, 6.62, 46.51], [-1.66, 4.0, 45.27], [-0.9, 5.37, 44.64], [1.38, 6.63, 44.63], [-5.46, 0.0, 44.63], [-3.19, 6.66, 44.07], [-0.13, 6.66, 42.53], [-2.35, 7.92, 41.96], [-4.71, 6.75, 41.96], [-2.52, 5.3, 41.96], [-1.66, 4.0, 41.31], [-0.12, 6.65, 40.08], [-3.19, 6.66, 39.83], [-1.66, 4.0, 39.59], [-0.13, 6.65, 38.36], [-4.03, 5.39, 37.71], [-1.68, 6.56, 37.71], [-8.47, 0.04, 37.71], [-1.66, 4.0, 37.13], [-3.19, 6.66, 35.59], [-0.86, 5.29, 34.97], [1.47, 6.67, 34.97], [-5.48, 0.02, 35.07], [-0.1, 6.68, 34.35], [-2.95, 6.59, 33.13], [-6.15, 1.2, 32.93], [-0.04, 6.92, 32.65], [-2.95, 6.58, 31.43], [-7.01, 0.06, 30.79], [-4.53, 6.39, 30.82], [-1.86, 5.41, 30.79], [0.03, 7.01, 30.14], [2.94, 6.66, 49.31], [-3.86, 5.25, 48.89], [-6.23, 4.12, 48.86], [-4.07, 2.63, 48.86], [1.41, 4.0, 48.23], [-6.27, 1.32, 46.98], [-4.72, 4.02, 46.8], [1.4, 3.96, 46.51], [-6.26, 1.34, 45.27], [-5.5, 2.71, 44.64], [-3.22, 3.97, 44.63], [-5.46, 5.31, 44.63], [1.41, 4.0, 44.07], [-4.73, 4.0, 42.53], [2.25, 5.26, 41.96], [-0.1, 4.09, 41.96], [-7.12, 2.64, 41.96], [-6.26, 1.34, 41.31], [-4.72, 4.0, 40.08], [1.41, 4.0, 39.83], [-6.26, 1.34, 39.59], [-4.73, 4.0, 38.36], [0.57, 2.74, 37.71], [-6.28, 3.91, 37.71], [0.73, 5.35, 37.71], [-6.26, 1.34, 37.13], [1.41, 4.0, 35.59], [-5.52, 2.63, 34.98], [-3.18, 4.05, 35.09], [-5.59, 5.32, 35.05], [-4.74, 4.01, 34.43], [0.8, 4.06, 32.93], [2.97, 6.62, 32.83], [-4.7, 4.15, 32.72], [1.2, 3.9, 31.29], [1.94, 5.32, 30.72], [0.03, 3.42, 30.04], [-6.83, 2.73, 31.13], [-4.88, 3.96, 30.4], [-1.66, 4.0, 49.31], [0.74, 2.59, 48.89], [-1.63, 1.47, 48.86], [-4.07, 7.94, 48.86], [-3.19, 1.34, 48.23], [2.94, 6.63, 46.98], [-0.12, 1.36, 46.8], [-3.21, 1.31, 46.51], [2.94, 6.66, 45.27], [-0.9, 0.06, 44.64], [-7.82, 1.32, 44.63], [-0.85, 2.66, 44.63], [-3.19, 1.34, 44.07], [-0.13, 1.34, 42.53], [-2.35, 2.6, 41.96], [-4.71, 1.44, 41.96], [2.08, 7.95, 41.96], [2.94, 6.65, 41.31], [-0.12, 1.34, 40.08], [-3.19, 1.34, 39.83], [2.94, 6.65, 39.59], [-0.13, 1.34, 38.36], [-4.03, 0.08, 37.71], [-1.68, 1.25, 37.71], [-3.87, 2.7, 37.71], [2.94, 6.66, 37.13], [-3.19, 1.34, 35.59], [3.77, 7.89, 34.94], [-7.76, 1.37, 34.9], [-0.95, 2.63, 34.98], [-0.13, 1.31, 34.28], [-3.17, 1.53, 33.17], [-1.74, 3.99, 33.04], [-0.18, 1.23, 32.56], [-3.1, 1.45, 31.47], [-2.48, 2.9, 30.84], [-4.65, 1.39, 30.81], [-2.3, 0.09, 30.84], [-0.05, 0.87, 30.04]], "relaxed_positions_A": [[-4.59, 0.08, 6.69], [-2.29, 6.65, 8.16], [-4.61, 2.64, 8.17], [-2.3, 1.4, 9.93], [0.01, 5.35, 10.25], [-4.6, 0.0, 11.99], [-2.3, 3.99, 11.99], [-4.6, 2.66, 13.86], [-2.3, 6.64, 13.86], [-2.3, 1.33, 15.74], [0.0, 5.31, 15.74], [-2.3, 3.99, 17.62], [0.0, 0.0, 17.62], [-4.6, 2.66, 19.5], [-2.3, 6.64, 19.5], [-4.6, 5.31, 21.38], [-2.3, 1.33, 21.38], [-2.32, 3.95, 23.26], [-0.0, 0.06, 23.21], [-2.39, 6.63, 24.95], [-4.54, 2.6, 25.34], [-4.58, 5.31, 27.06], [-2.21, 1.27, 27.15], [-1.86, 3.95, 28.72], [0.01, 0.08, 6.69], [2.31, 6.65, 8.16], [-0.01, 2.64, 8.17], [-6.9, 1.4, 9.93], [-4.59, 5.35, 10.25], [0.0, 0.0, 11.99], [-6.9, 3.99, 11.99], [0.0, 2.66, 13.86], [2.3, 6.64, 13.86], [-6.9, 1.33, 15.74], [-4.6, 5.31, 15.74], [2.3, 3.99, 17.62], [0.0, 7.97, 17.62], [0.0, 2.66, 19.5], [2.3, 6.64, 19.5], [0.0, 5.31, 21.38], [-6.9, 1.33, 21.38], [-6.87, 3.99, 23.29], [0.0, 7.96, 23.25], [2.42, 6.68, 25.08], [-0.04, 2.54, 25.19], [-0.01, 5.62, 26.87], [-6.98, 1.16, 27.02], [2.04, 3.92, 28.09], [-6.26, 1.34, 49.3], [0.74, 7.91, 48.88], [-1.63, 6.78, 48.85], [0.52, 5.29, 48.85], [-3.19, 6.65, 48.22], [-1.67, 3.97, 46.97], [-0.12, 6.67, 46.78], [-3.21, 6.62, 46.5], [-1.66, 4.0, 45.25], [-0.9, 5.37, 44.63], [1.38, 6.63, 44.62], [-5.46, 0.0, 44.62], [-3.2, 6.65, 44.06], [-0.13, 6.66, 42.52], [-2.36, 7.91, 41.94], [-4.71, 6.75, 41.94], [-2.52, 5.3, 41.94], [-1.66, 4.0, 41.29], [-0.13, 6.65, 40.06], [-3.2, 6.66, 39.82], [-1.66, 4.0, 39.57], [-0.13, 6.65, 38.35], [-4.03, 5.39, 37.69], [-1.69, 6.56, 37.7], [-8.47, 0.04, 37.69], [-1.66, 4.0, 37.12], [-3.2, 6.66, 35.58], [-0.87, 5.29, 35.0], [1.47, 6.68, 35.0], [-5.48, 0.02, 35.09], [-0.1, 6.68, 34.37], [-2.94, 6.61, 33.15], [-6.16, 1.2, 32.93], [-0.04, 6.92, 32.67], [-2.96, 6.59, 31.44], [-7.02, 0.07, 30.8], [-4.55, 6.4, 30.84], [-1.87, 5.42, 30.82], [0.03, 7.0, 30.12], [2.94, 6.66, 49.3], [-3.86, 5.25, 48.88], [-6.24, 4.12, 48.85], [-4.08, 2.63, 48.85], [1.41, 4.0, 48.22], [-6.27, 1.31, 46.97], [-4.72, 4.02, 46.78], [1.39, 3.96, 46.5], [-6.26, 1.34, 45.25], [-5.5, 2.71, 44.63], [-3.23, 3.97, 44.62], [-5.46, 5.31, 44.62], [1.41, 4.0, 44.06], [-4.73, 4.0, 42.52], [2.25, 5.26, 41.94], [-0.11, 4.09, 41.94], [-7.13, 2.64, 41.94], [-6.26, 1.34, 41.29], [-4.73, 3.99, 40.06], [1.4, 4.0, 39.82], [-6.27, 1.34, 39.57], [-4.73, 4.0, 38.35], [0.57, 2.73, 37.69], [-6.29, 3.91, 37.7], [0.73, 5.35, 37.69], [-6.26, 1.34, 37.12], [1.41, 4.0, 35.58], [-5.52, 2.63, 34.99], [-3.18, 4.05, 35.1], [-5.59, 5.32, 35.06], [-4.74, 4.01, 34.44], [0.81, 4.05, 32.96], [2.97, 6.62, 32.82], [-4.7, 4.16, 32.74], [1.2, 3.9, 31.3], [1.92, 5.34, 30.76], [0.02, 3.41, 30.09], [-6.81, 2.75, 31.15], [-4.86, 3.96, 30.39], [-1.66, 4.0, 49.3], [0.74, 2.59, 48.88], [-1.63, 1.47, 48.85], [-4.08, 7.94, 48.85], [-3.19, 1.34, 48.22], [2.93, 6.63, 46.97], [-0.12, 1.36, 46.78], [-3.21, 1.31, 46.5], [2.94, 6.65, 45.25], [-0.9, 0.06, 44.63], [-7.83, 1.32, 44.62], [-0.86, 2.66, 44.62], [-3.2, 1.34, 44.06], [-0.13, 1.34, 42.52], [-2.36, 2.6, 41.94], [-4.71, 1.44, 41.94], [2.08, 7.95, 41.94], [2.94, 6.65, 41.29], [-0.13, 1.34, 40.06], [-3.2, 1.34, 39.82], [2.94, 6.65, 39.57], [-0.13, 1.34, 38.35], [-4.03, 0.08, 37.69], [-1.69, 1.25, 37.7], [-3.87, 2.7, 37.69], [2.94, 6.65, 37.12], [-3.2, 1.34, 35.58], [3.76, 7.89, 34.97], [-7.76, 1.36, 34.93], [-0.96, 2.63, 35.0], [-0.13, 1.31, 34.3], [-3.18, 1.54, 33.18], [-1.73, 3.99, 33.02], [-0.18, 1.22, 32.59], [-3.11, 1.45, 31.48], [-2.51, 2.9, 30.85], [-4.66, 1.37, 30.83], [-2.3, 0.09, 30.85], [-0.06, 0.88, 30.02]], "largest_force_eV_per_A": 0.066}, "notes_on_the_results": {"warnings": ["PbTe's bare levels, and so the dipole, are those of its partly filled plane, and may be far from a real surface's. So may the line-up, where the crystals hardly bond.", "Spin–orbit coupling may close or invert PbTe's gap, so its edges may be out by a few tenths of an eV.", "In the slab of Sr₃V₂O₈, the elements' potentials have shifted from the bulk's by amounts that differ by 0.29 eV, and their mean places its edges.", "The comparison with measurements had no search of the whole zone, and took every spin–orbit shift from r²SCAN, so it doesn't test how the edges of PbTe are found here."]}, "run_times": ["structure search with the learned potential PET-MAD and D3 (165 atoms): 461 s on 16 vCPUs (AMD EPYC).", "r²SCAN+rVV10 potentials and edges of a bulk crystal in our DFT code, 2 runs (2 to 13 atoms): 8 to 11 s each on 16 vCPUs (AMD EPYC, Intel Xeon).", "HSE06 band edges of a bulk crystal in our DFT code, 2 runs (2 to 13 atoms): 7 to 22 s each on 16 vCPUs (AMD EPYC).", "r²SCAN+rVV10 relaxation of a slab in our DFT code, 3 runs (48 to 165 atoms): 43 to 684 s each on 16 vCPUs (AMD EPYC).", "r²SCAN+rVV10 single point of a slab in our DFT code (165 atoms): 706 s on 60 vCPUs (Intel Xeon).", "r²SCAN+rVV10 single point of a slab in our DFT code, 2 runs (48 to 117 atoms): 64 to 133 s each on 16 vCPUs (AMD EPYC).", "HSE06 band edges of PbTe, at listed points and over the zone, in our DFT code (2 atoms): 8 s on 16 vCPUs (AMD EPYC).", "HSE06 band edges of PbTe over the zone, without and with spin–orbit coupling, each started from r²SCAN, in our DFT code (2 atoms): 23 s on 16 vCPUs (Intel Xeon).", "HSE06 band edges of Sr₃V₂O₈, at listed points and over the zone, in our DFT code (13 atoms): 18 s on 16 vCPUs (AMD EPYC)."]}